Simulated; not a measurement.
{"property": "how strain changes a point defect's energies", "host": "wurtzite AlN", "formula": "AlN", "defect": "Ca on a site of Al paired with a vacancy of N", "symbol": "Ca_Al–v_N", "method": "Plane-wave PAW DFT, in a supercell of 300 sites with one k-point at Γ, Gaussian smearing of 0.01 eV and no symmetry, at 0 K and without vibrations, dispersion or spin–orbit coupling. Each charge starts from its own lowest site, structure and spin, which a search of many sites, rebonded shapes and random moves had found in r²SCAN and HSE06, without strain and with an older build. HSE06 relaxed the atoms to 0.005 eV/Å without strain, and to 0.01 at each strain of the series. DD-r²SCAN and r²SCAN each moved the atoms again, without strain. Each method has its own lattice and elastic constants, and its cutoff's middle is 510 eV in HSE06, 570 eV in DD-r²SCAN and 570 eV in r²SCAN. DD-r²SCAN is a dielectric-dependent global hybrid on r²SCAN, whose 23.6% of exact exchange is the inverse of r²SCAN's optical permittivity. G₀W₀ gives only the slope of the host's gap, on r²SCAN's orbitals and lattice and among 6×6×2 k-points, and warned that its gap or screening isn't converged. Each relaxed cell was searched for lower electronic states, with an open shell's net spin held. A strained one starts from the unstrained structure and magnetic order, so another form may come lower under strain. Dipoles come from the stress less the perfect supercell's, averaged over the defect's own symmetry. Charged formation energies have Kumagai and Oba's correction, with r²SCAN's static permittivity and its slope in the strain. Their dipoles take the band edge's own slope, in place of the program's estimated offset.", "known_error": "Against measurements, and as a share of their mean size, HSE06 missed the volumes of 12 dopants in Si, Ge, GaAs and diamond by 20% on average, the pressure shifts of 16 levels in Si, Ge, GaAs and InP by 19%, and the traceless dipoles of 6 defects in Si and diamond by 26%, with every clear sign right. Most of those levels' shifts are largely the band's own. No other host was checked, and so no oxide or nitride.", "definitions": "Strain and stress are positive in tension. The conventional cell's a lies along x and its b in the plane of x and y, and tensors are listed as xx, yy, zz, yz, xz and xy. The elastic dipole is minus the formation energy's slope in the strain, with the atoms' chemical potentials fixed. The relaxation volume is that energy's slope in the pressure, where 1 Å³ is 6.24 meV/GPa. It's the crystal's change of volume at a fixed number of sites. An atom's listed neighbours are only its nearest, and may leave out bonds that are over about a tenth longer. So these volumes and the series leave out the new site that a vacancy's atom may take elsewhere, which its formation volume and enthalpy would include. A charged defect's values depend on where its electrons go, and have the Fermi level tied to the valence band's top unless they name the conduction band. Where a strain splits either edge, dipoles and slopes take its mean, while the series takes the highest valence state and the lowest conduction one. Under biaxial strain the crystal is a film on the named plane with a free face, and under uniaxial stress a bar along the named direction with free sides, both by linear elasticity. Slopes are for the printed orientation under each equivalent plane or direction. The series takes at each sign the one that lowers the energy most, as if the defect could turn. Each charge is oriented and turned by itself, so the difference of two charges' printed slopes needn't be a level's. The values hold only for the printed form and its copies under the host's symmetry. Any form on an unlike site or along an unlike bond (basal instead of along c, or the reverse) wasn't strained, though it can lie close in energy and have slopes of the other sign.", "notes": ["By the search it can also take the charge -2 and -1, at which it wasn't strained."], "host_crystal": {"space_group": "P6_3mc", "a_b_c_Å": {"HSE06": [3.105, 3.105, 4.968], "DD-r²SCAN": [3.094, 3.094, 4.951], "r²SCAN": [3.107, 3.107, 4.979]}, "volume_per_atom_Å3": {"HSE06": 10.37, "DD-r²SCAN": 10.26, "r²SCAN": 10.41}, "bulk_modulus_GPa": {"HSE06": 212, "DD-r²SCAN": 220, "r²SCAN": 210}, "elastic_constants_in_HSE06_GPa": {"C11": 406, "C12": 140, "C13": 110, "C33": 381, "C44": 123, "C66": 133}, "band_gap_eV": {"HSE06": 5.62, "DD-r²SCAN": 6.79, "r²SCAN": 4.91}, "gap_under_pressure_meV_per_GPa": {"HSE06": 43.7, "DD-r²SCAN": 43.8, "r²SCAN": 42.1, "G₀W₀": 47.5}, "dipole_to_add_per_unit_charge_for_the_conduction_band_in_HSE06_eV": [12.2, 12.2, 4.4, 0.0, 0.0, 0.0]}, "states": [{"charge": 2, "net_spin_μB": 0, "structure_in_HSE06": {"point_group_within_0.1_Å": "m", "in_words": "One Ca has 3 N at 2.19 to 2.28 Å and 5 Al at 3.08 to 3.18 Å, and lies 0.41 Å from a site of Al, which in the perfect crystal has 4 neighbours at a mean 1.89 Å. A site of N, which in the perfect crystal has 4 neighbours at a mean 1.89 Å, is empty, with 1 Ca at 1.49 Å, 2 Al at 2.42 Å and 1 Al at 2.67 Å from its middle. The host's other largest moves are Al by 0.78 Å, Al by 0.54 Å and Al by 0.54 Å.", "nearest_atoms_Å": ["Ca -0.63 0.36 0.19", "N -2.61 -0.46 -0.25", "N -0.91 2.49 -0.25", "N -0.89 0.51 2.44", "Al 2.62 0.78 0.58", "Al 0.64 -2.66 0.58", "Al 0.63 -0.36 -2.86", "Al -2.54 -0.39 -2.10", "Al -0.94 2.40 -2.10", "Al 0.62 -0.36 2.98", "Al 0.60 3.29 0.41", "Al -2.54 -2.17 0.41"]}, "Bader_charges_and_volumes_in_HSE06": "Ca +1.45 e and 13.2 Å³; the perfect host's Al +2.48 e and 3.7 Å³; the perfect host's N -2.48 e and 17.0 Å³", "elastic_dipole_eV": {"HSE06": [13.5, 13.7, 23.7, -0.5, 0.8, 0.2], "DD-r²SCAN": [13.8, 14.0, 24.0, -0.5, 0.9, 0.1], "r²SCAN": [13.5, 13.7, 23.8, -0.5, 0.9, 0.2]}, "relaxation_volume_Å3": {"HSE06": 13.2, "DD-r²SCAN": 12.9, "r²SCAN": 13.3}, "relaxation_volume_with_the_Fermi_level_at_the_conduction_band_Å3": {"HSE06": 27.2, "DD-r²SCAN": 26.9, "r²SCAN": 26.8}, "slopes_of_the_formation_energy": {"meV_per_%_of_biaxial_strain": {"(0 0 1)": {"HSE06": -135, "DD-r²SCAN": -143, "r²SCAN": -140}}, "meV_per_%_of_strain_under_uniaxial_stress": {"[1 0 0], [0 1 0]": {"HSE06": -46, "DD-r²SCAN": -50, "r²SCAN": -49}, "[1 1 0]": {"HSE06": -51, "DD-r²SCAN": -53, "r²SCAN": -52}}}}, {"charge": 1, "net_spin_μB": 1, "structure_in_HSE06": {"point_group_within_0.04_Å": "m", "in_words": "One Ca has 3 N at 2.19 to 2.27 Å and 7 Al at 3.06 to 3.17 Å, and lies 0.30 Å from a site of Al, which in the perfect crystal has 4 neighbours at a mean 1.89 Å. A site of N, which in the perfect crystal has 4 neighbours at a mean 1.89 Å, is empty, with 1 Ca at 1.60 Å, 2 Al at 2.11 Å and 1 Al at 2.53 Å from its middle. The host's other largest moves are Al by 0.64 Å. The largest moments, in μB, are 0.20 on Al, 0.20 on Al and 0.17 on Ca.", "nearest_atoms_Å": ["Ca -0.67 0.39 0.20", "Al 2.43 0.57 0.47", "Al 0.72 -2.39 0.47", "N -2.62 -0.50 -0.28", "N -0.88 2.51 -0.28", "N -0.86 0.49 2.46", "Al 0.69 -0.40 -2.73", "Al -2.51 -0.42 -2.11", "Al -0.89 2.38 -2.11", "Al 0.67 -0.39 2.95", "Al 0.65 3.25 0.39", "Al -2.49 -2.19 0.39"]}, "Bader_charges_and_volumes_in_HSE06": "Ca +1.40 e and 12.3 Å³", "elastic_dipole_eV": {"HSE06": [15.1, 13.5, 15.7, -0.4, 0.7, -1.4], "DD-r²SCAN": [15.7, 13.9, 15.9, -0.4, 0.8, -1.6], "r²SCAN": [15.0, 13.3, 15.8, -0.4, 0.6, -1.4]}, "relaxation_volume_Å3": {"HSE06": 11.2, "DD-r²SCAN": 11.1, "r²SCAN": 11.3}, "relaxation_volume_with_the_Fermi_level_at_the_conduction_band_Å3": {"HSE06": 18.2, "DD-r²SCAN": 18.1, "r²SCAN": 18.0}, "slopes_of_the_formation_energy": {"meV_per_%_of_biaxial_strain": {"(0 0 1)": {"HSE06": -196, "DD-r²SCAN": -206, "r²SCAN": -196}}, "meV_per_%_of_strain_under_uniaxial_stress": {"[1 0 0], [0 1 0]": {"HSE06": -80, "DD-r²SCAN": -85, "r²SCAN": -81}, "[1 1 0]": {"HSE06": -49, "DD-r²SCAN": -50, "r²SCAN": -49}}}}, {"charge": 0, "net_spin_μB": 0, "structure_in_HSE06": {"point_group_within_0.1_Å": "m", "in_words": "One Ca has 3 N at 2.19 to 2.24 Å and 8 Al at 3.03 to 3.16 Å, and lies 0.17 Å from a site of Al, which in the perfect crystal has 4 neighbours at a mean 1.89 Å. A site of N, which in the perfect crystal has 4 neighbours at a mean 1.89 Å, is empty, with 1 Ca at 1.73 Å and 3 Al at 1.93 to 2.00 Å from its middle.", "nearest_atoms_Å": ["Ca -0.72 0.41 0.25", "Al 2.34 0.45 0.33", "Al 0.78 -2.25 0.33", "Al 0.78 -0.45 -2.24", "N -2.60 -0.54 -0.32", "N -0.84 2.52 -0.32", "N -0.83 0.48 2.48", "Al -2.44 -0.44 -2.15", "Al -0.84 2.34 -2.15", "Al 0.72 -0.41 2.90", "Al 0.71 3.23 0.34", "Al -2.44 -2.23 0.34"]}, "Bader_charges_and_volumes_in_HSE06": "Ca +1.39 e and 11.7 Å³", "elastic_dipole_eV": {"HSE06": [14.7, 12.4, 8.3, 0.9, -1.6, -2.0], "DD-r²SCAN": [15.4, 12.9, 8.6, 1.0, -1.7, -2.1], "r²SCAN": [14.6, 12.3, 8.2, 0.9, -1.6, -2.1]}, "relaxation_volume_Å3": {"HSE06": 8.7, "DD-r²SCAN": 8.8, "r²SCAN": 8.8}, "slopes_of_the_formation_energy": {"meV_per_%_of_biaxial_strain": {"(0 0 1)": {"HSE06": -223, "DD-r²SCAN": -235, "r²SCAN": -224}}, "meV_per_%_of_strain_under_uniaxial_stress": {"[1 0 0], [0 1 0]": {"HSE06": -94, "DD-r²SCAN": -99, "r²SCAN": -95}, "[1 1 0]": {"HSE06": -49, "DD-r²SCAN": -52, "r²SCAN": -49}}}}], "levels": [{"transition": "(+2/+1)", "above_the_valence_band_eV": {"HSE06": 1.47, "DD-r²SCAN": 1.87, "r²SCAN": 0.86}, "growth_of_its_distance_from_the_valence_band_meV_per_GPa": {"HSE06": -12, "DD-r²SCAN": -11, "r²SCAN": -13}, "growth_of_its_distance_from_the_conduction_band_meV_per_GPa": {"HSE06": 56, "DD-r²SCAN": 55, "r²SCAN": 55}}, {"transition": "(+1/0)", "above_the_valence_band_eV": {"HSE06": 1.74, "DD-r²SCAN": 2.32, "r²SCAN": 1.26}, "growth_of_its_distance_from_the_valence_band_meV_per_GPa": {"HSE06": -16, "DD-r²SCAN": -14, "r²SCAN": -16}, "growth_of_its_distance_from_the_conduction_band_meV_per_GPa": {"HSE06": 59, "DD-r²SCAN": 58, "r²SCAN": 58}}], "agreement_of_the_methods": "Each of the defect's volumes and slopes has 3 methods. Of the 18 that aren't close to zero, they agree on every sign, and their range is a median 5% of the largest size. They agree on the order of the charges' volumes.", "series_in_HSE06": {"hydrostatic_pressure": {"volume_change_%": [-1.5, 0.0, 1.5], "pressure_GPa": [3.27, 0.0, -3.08], "band_gap_eV": [5.761, 5.623, 5.485], "charge_+2": {"change_in_formation_energy_meV": [256, 0, -262], "the_same_at_the_conduction_band_meV": [533, 0, -537], "mean_distance_from_Ca_to_its_3_nearest_N_Å": [2.213, 2.221, 2.229], "mean_distance_from_an_empty_site_of_N_to_its_neighbours_Å": [2.233, 2.254, 2.276]}, "charge_+1": {"change_in_formation_energy_meV": [220, 0, -226], "the_same_at_the_conduction_band_meV": [358, 0, -363], "mean_distance_from_Ca_to_its_3_nearest_N_Å": [2.205, 2.216, 2.226], "mean_distance_from_an_empty_site_of_N_to_its_neighbours_Å": [2.07, 2.091, 2.112]}, "charge_0": {"change_in_formation_energy_meV": [170, 0, -176], "mean_distance_from_Ca_to_its_3_nearest_N_Å": [2.191, 2.203, 2.214], "mean_distance_from_an_empty_site_of_N_to_its_neighbours_Å": [1.877, 1.896, 1.915]}, "(+2/+1)_above_the_valence_band_eV": [1.435, 1.471, 1.508], "(+1/0)_above_the_valence_band_eV": [1.691, 1.741, 1.79]}, "biaxial_strain_on_(0 0 1)": {"strain_%": [-2.0, -1.0, 0.0, 1.0, 2.0], "stress_GPa": [-10.51, -5.05, 0.0, 4.65, 8.92], "volume_change_per_unit_strain": 1.42, "band_gap_eV": [6.014, 5.84, 5.623, 5.405, 5.189], "rise_of_the_valence_top_beyond_its_mean_slope_meV": [28, -2, 0, -4, -15], "charge_+2": {"change_in_formation_energy_meV": [258, 112, 0, -154, -347], "the_same_at_the_conduction_band_meV": [1041, 547, 0, -589, -1215], "mean_distance_from_Ca_to_its_3_nearest_N_Å": [2.203, 2.212, 2.221, 2.23, 2.239], "mean_distance_from_an_empty_site_of_N_to_its_neighbours_Å": [2.221, 2.237, 2.254, 2.272, 2.291]}, "charge_+1": {"change_in_formation_energy_meV": [373, 183, 0, -210, -444], "the_same_at_the_conduction_band_meV": [765, 400, 0, -427, -877], "mean_distance_from_Ca_to_its_3_nearest_N_Å": [2.189, 2.203, 2.216, 2.229, 2.242], "mean_distance_from_an_empty_site_of_N_to_its_neighbours_Å": [2.047, 2.07, 2.091, 2.111, 2.131]}, "charge_0": {"change_in_formation_energy_meV": [409, 214, 0, -231, -477], "mean_distance_from_Ca_to_its_3_nearest_N_Å": [2.178, 2.19, 2.203, 2.215, 2.228], "mean_distance_from_an_empty_site_of_N_to_its_neighbours_Å": [1.863, 1.879, 1.896, 1.914, 1.932]}, "(+2/+1)_above_the_valence_band_eV": [1.587, 1.542, 1.471, 1.416, 1.375], "(+1/0)_above_the_valence_band_eV": [1.776, 1.772, 1.741, 1.719, 1.708]}, "uniaxial_stress_along_[1 0 0]_unless_another_is_named": {"strain_%": [-1.0, 0.0, 1.0], "stress_GPa": [-3.53, 0.0, 3.35], "volume_change_per_unit_strain": 0.51, "band_gap_eV": [5.698, 5.623, 5.544], "charge_+2": {"direction": ["[1 0 0]", null, "[1 1 0]"], "change_in_formation_energy_meV": [37, 0, -59], "the_same_at_the_conduction_band_meV": [188, 0, -216], "mean_distance_from_Ca_to_its_3_nearest_N_Å": [2.218, 2.221, 2.224], "mean_distance_from_an_empty_site_of_N_to_its_neighbours_Å": [2.25, 2.254, 2.263]}, "charge_+1": {"direction": ["[1 1 0]", null, "[1 0 0]"], "change_in_formation_energy_meV": [40, 0, -85], "the_same_at_the_conduction_band_meV": [115, 0, -164], "mean_distance_from_Ca_to_its_3_nearest_N_Å": [2.212, 2.216, 2.221], "mean_distance_from_an_empty_site_of_N_to_its_neighbours_Å": [2.08, 2.091, 2.096]}, "charge_0": {"direction": ["[1 1 0]", null, "[1 0 0]"], "change_in_formation_energy_meV": [42, 0, -98], "mean_distance_from_Ca_to_its_3_nearest_N_Å": [2.199, 2.203, 2.208], "mean_distance_from_an_empty_site_of_N_to_its_neighbours_Å": [1.886, 1.896, 1.9]}, "(+2/+1)_above_the_valence_band_eV": [1.474, 1.471, 1.446], "(+1/0)_above_the_valence_band_eV": [1.743, 1.741, 1.728]}}, "run_times": ["HSE06 relaxation and search for lower states of the perfect supercell, in the DFT code (300 atoms): 30 s on one H100.", "HSE06 relaxation and search for lower states, in the DFT code, 3 runs (299 atoms): 30 to 38 s each on one H100.", "HSE06 relaxations and searches for lower states under strain of the perfect supercell, in the DFT code, 4 runs (300 atoms): 50 to 97 s each on one H200.", "HSE06 relaxations and searches for lower states under strain, in the DFT code, 3 runs (299 atoms): 171 to 284 s each on one H100.", "DD-r²SCAN relaxation and search for lower states of the perfect supercell, in the DFT code (300 atoms): 43 s on one H200.", "DD-r²SCAN relaxation and search for lower states, in the DFT code, 3 runs (299 atoms): 41 to 43 s each on one H100.", "r²SCAN relaxation and search for lower states of the perfect supercell, in the DFT code (300 atoms): 66 s on 16 vCPUs (AMD EPYC).", "r²SCAN relaxation and search for lower states, in the DFT code, 3 runs (299 atoms): 128 to 277 s each on 16 vCPUs (AMD EPYC 9755, Intel Xeon 6975P-C)."]}